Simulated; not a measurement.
{"formula": "Fe4Co8GaGe3", "space_group": "R-3m", "property": "plasma frequency and Fermi velocity", "method": {"name": "r²SCAN", "program": "The DFT code and BoltzTraP2 26.3.1", "known_error": "In our tests on 28 metals, its plasma frequencies missed the measured ones by 13% in the median and were mostly too high, most of all in the magnets Fe and FeSn, at 1.7 and 2.6 times the measured."}, "notes": ["BoltzTraP2 interpolated the bands from 765 irreducible k-points. The sums over the Fermi surface are at 300 K, without spin–orbit coupling. The plasma frequency is Drude's, unscreened. All electrons are taken to have one mean free path λ, which isn't calculated. Correlations that make electrons heavier are left out.", "These are the figures of the magnetic order that is given, and can change much with that order.", "The remaining notes are on the crystal's structure and ground state.", "r²SCAN can give a metal moments that are too large, or that the real one lacks, and can choose the wrong order."], "structure": {"cell": {"a": 4.026, "c": 39.42}, "sites": [["Fe", "6c", 0, 0, 0.1249], ["Fe", "6c", 0, 0, 0.3743], ["Co", "6c", 0, 0, 0.0632], ["Co", "6c", 0, 0, 0.1876], ["Co", "6c", 0, 0, 0.312], ["Co", "6c", 0, 0, 0.4376], ["Ga", "3a", 0, 0, 0], ["Ge", "3b", 0, 0, 0.5], ["Ge", "6c", 0, 0, 0.2503]], "relaxed_in": "r²SCAN", "starting_structure": "a guess, made by putting other elements into another crystal's structure, and relaxing or resizing it with learned potentials"}, "values": {"plasma_frequency_eV": 5.24, "rms_fermi_velocity_1e5_m_per_s": 8.74, "resistivity_times_mean_free_path_1e-16_ohm_m2": 16.0, "lowest_plasma_frequency_eV": 4.74, "highest_plasma_frequency_eV": 5.48, "resistivity_times_mean_free_path_along_best_axis_1e-16_ohm_m2": 14.4, "resistivity_times_mean_free_path_along_worst_axis_1e-16_ohm_m2": 20.8, "spin_polarisation_of_current_percent": 100}, "ground_state": {"method": "r²SCAN", "program": "dft", "energy_above_hull_meV_per_atom": 0, "magnetic_order": "ferromagnetic"}, "notes_on_the_results": {"notes": ["The plasma frequency is 5.48 eV in the ab plane and 4.74 along c, with a root mean square of 5.24.", "The resistivity times λ is 14.4 × 10⁻¹⁶ Ω m² in the ab plane and 20.8 along c, with a harmonic mean of 16.0.", "The mean plasma frequency is 5.24 eV for the majority spin and 0.00 eV for the minority spin, which add in squares. In these sums the two spins have 0.16 and 0.00 states per eV and atom. With one relaxation time, the current's spin polarisation is 100%, in favour of the majority spin."]}, "run_times": {"this_property": ["r²SCAN single point with band energies, 13 runs (16 atoms, 1,352 k-points, spin-polarised): from 50 s (bands at 111 k-points) to 83 s (bands at 255 k-points) on 16 vCPUs (AMD EPYC), summing to 15 min.", "BoltzTraP2, band interpolation and Boltzmann transport, 4 runs (16 atoms): from 14 s (15 bands, 49 irreducible k-points) to 21 s (16 bands, 765 irreducible k-points) on 4 vCPUs (AMD EPYC), summing to 71 s.", "Together these used 4.0 vCPU-hours."]}}